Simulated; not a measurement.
{"reaction": "Ru(acac)2(CO)2 + SiH3N(CH3)2 → Ru(N(CH3)2)(acac)(CO)2 + SiH3OC(CH3)(CHC(CH3)(O))", "what": "Exchange of ligands in the gas: acac on Ru changes places with N(CH3)2 on the Si of SiH3N(CH3)2.", "abbreviations": {"acac": "acetylacetonate, C5H7O2"}, "about": "One reaction of two uncharged molecules in the gas. The first is a precursor for atomic layer or chemical vapour deposition, a fragment of one or the product of its earlier exchanges, and the other a co-reactant, etchant, by-product or radical that it may meet. Such reactions run where doses overlap, and are only analogues of those on a surface. The reaction was listed by rule, so the same pair may react faster in another way, and its molecules may never have been made. Each is taken as a monomer, though some, such as BH3 and many of Al's, dimerise. Formulas show which atoms are joined, and no multiple bonds.", "method": {"program": "PySCF 2.15.1, in Gaussian basis sets with density fitting. Elements beyond Kr have scalar-relativistic core potentials, and lighter ones no relativity.", "search": "The learned potential OrbMol-v2 searched each molecule's shapes, conformers and spins. It sought the path from random guesses with the bonds half made, and by drawing the free molecules together, and followed each saddle down on both sides. Isomers of one complex are taken to interconvert freely.", "structures": "The lowest few forms of each molecule and the lowest path's saddles were relaxed in ωB97X-D3(BJ), in def2-TZVP with def2-SVP on C and H. So were that path's intermediates, and the reactants' complex and the deepest one where the potential binds them by over 34 kJ/mol, in one whole spin. That functional also gave the harmonic vibrations (by finite differences), the dipoles, the Mayer bond orders and the Hirshfeld charges, whose free atoms are spherical, spin-restricted Hartree–Fock ones. A structure that is marked as repeated is ωB97X-V's instead, as are its vibrations.", "energies": "Single points on those structures in def2-TZVPD, with no counterpoise correction. ωB97M-V is the main method, and each molecule has the spin that is lowest in it. Open shells are unrestricted, and so is a singlet saddle, pair's complex or molecule with a partly filled d shell, where ωB97X-D3(BJ) finds that lower. Those states were tested for stability only in that functional, from which the others start. The d⁰ molecules of Cr, Ru and Os were tested too, unless a doubt says otherwise, but are taken as open shells only where all four functionals prefer that by 8 kJ/mol or more, since exact exchange favours it. Other singlet molecules are restricted and untested. r²SCAN has no exact exchange, and usually puts barriers too low. Spin–orbit coupling is left out, but for the levels of free O, OH and halogen atoms, which are from separate first-order PBE0 runs in our DFT code.", "thermal_terms": "Ideal gases at 1 bar, of rigid rotors with unscaled harmonic vibrations, each in one conformer. The entropy of modes under about 100 cm⁻¹ is damped by Grimme's formula. All the methods share these terms.", "rates": "Transition-state theory from the free reactants over each saddle, with Eckart's tunnelling. That is in series with their meeting, as hard spheres 5 Å across, and with the products' parting, by detailed balance with such a meeting (or for a single product, with its falling apart at kT/h). They're forward rates, in the limit of high pressure, with any complex in a steady state. An error of 10 kJ/mol changes one eightfold at 300 °C. The shared entropies' error can be tenfold too, and isn't in the spread."}, "known_errors": ["Against measurements on small molecules, ωB97M-V missed three of our five marks. Its reaction enthalpies are off by 7 kJ/mol on average (8%) in 27 cases with no transition metal, which passed, and by 20 (24%) in 14 with one, which missed. Its 16 rates of abstraction are off threefold on average, which passed. Its 12 other rates are off twentyfold, and their changes between like cases by 106%, which missed. The worst are its only two of transition metals: Ti(NMe2)4 with NH3 is ten million times too slow, for no known reason, and Fe(CO)4 with H2, which changes spin, 20,000 times too fast. Its 20 activation energies are off by 7 kJ/mol (42%), which missed. In that order CCSD(T), which lacks that Ti case, is off by 6%, 16%, elevenfold, eightfold and 21%. Four more cases have no calculated rate. Nearly all the rates are of silanes and germanes, and none is of Mo, W, Ru, Rh or Ir, nor of an exchange between centres, a silylation, an addition to an oxo or a transfer of O.", "In 47 random cases with a rate, most of them small, a separate search from other random starts gave one over ten times higher in 1 (2%), by 300,000 times, and over ten times lower in 2.", "DFT refines only the potential's lowest saddle for a stage, unless that fails. "], "molecules": {"Ru(acac)2(CO)2": {"spin": "singlet", "reacting_bonds": ["Ru–O 2.05 Å, order 0.52; summed over that group's 2 donor atoms, 0.96"], "charges_e": ["Ru +0.45"], "dipole_D": 2.99, "symmetry_number": 2}, "SiH3N(CH3)2": {"spin": "singlet", "reacting_bonds": ["Si–N 1.72 Å, order 1.11"], "charges_e": ["Si +0.34"], "dipole_D": 1.06, "symmetry_number": 1}, "Ru(N(CH3)2)(acac)(CO)2": {"spin": "singlet", "reacting_bonds": ["Ru–N 1.94 Å, order 0.95"], "charges_e": ["Ru +0.44"], "dipole_D": 2.24, "symmetry_number": 1}, "SiH3OC(CH3)(CHC(CH3)(O))": {"spin": "singlet", "reacting_bonds": ["Si–O 1.70 Å, order 0.90; summed over that group's 2 donor atoms, 1.13"], "charges_e": ["Si +0.35"], "dipole_D": 3.84, "symmetry_number": 1}}, "reaction_enthalpy_at_298_K_kJ_mol": {"ωB97M-V": 145.4, "PW6B95-D3(BJ)": 127.9, "PBE0-D3(BJ)": 126.9, "r²SCAN-D4": 129.8, "range": "18.5 kJ/mol, 14% of their mean size", "signs": "agree"}, "of_which_zero_point_kJ_mol": 0.2, "reaction_entropy_at_298_K_J_mol_K": 20.3, "ωB97M-V_reaction_free_energy_at_1_bar_kJ_mol": {"100 °C": 137.8, "200 °C": 135.6, "300 °C": 133.4, "400 °C": 131.2}, "paths": [{"whole_spin": "singlet", "tries": 392, "path": "The lowest that one search found. A lower one may exist.", "stages": [{"saddle_between": "the reactants' complex and an intermediate with both the old and the new bonds, by descents on the potential, whose saddle is like this one", "imaginary_mode_cm-1": "80i", "enthalpy_over_the_free_reactants_at_298_K_kJ_mol": {"ωB97M-V": 19.0, "PW6B95-D3(BJ)": 23.3, "PBE0-D3(BJ)": 26.8, "r²SCAN-D4": 33.2, "range": "14.2 kJ/mol, 56% of their mean size", "signs": "agree"}, "of_which_zero_point_kJ_mol": 9.9, "entropy_at_298_K_J_mol_K": -222.8, "parting": ["Ru–O 2.08 Å, order 0.25", "Si–N 1.91 Å, order 0.74"], "forming": ["Ru–N 2.09 Å, order 0.55", "Si–O 1.92 Å, order 0.49; summed over that group's 2 donor atoms, 0.52"], "charge_on_the_first_reactants_atoms_e": 0.08, "structure_Å": "Ru 0.00 0.00 0.00; C 1.77 1.78 2.72; H 1.92 2.02 3.78; H 2.52 2.32 2.12; H 1.93 0.70 2.56; C 0.40 2.16 2.24; O 0.16 1.84 0.96; C -0.50 2.82 3.01; H -0.20 3.07 4.03; C -1.86 3.20 2.61; C -2.71 3.82 3.71; H -2.23 4.74 4.08; H -2.79 3.12 4.56; H -3.71 4.06 3.32; O -2.33 3.02 1.49; C 0.65 -2.13 3.75; H 0.02 -2.36 4.62; H 1.07 -3.06 3.34; H 1.50 -1.51 4.09; C -0.09 -1.40 2.66; O 0.62 -1.14 1.63; C -1.44 -1.07 2.86; H -1.89 -1.35 3.81; C -2.27 -0.43 1.91; C -3.71 -0.16 2.25; H -3.89 0.92 2.16; H -4.36 -0.67 1.51; H -3.98 -0.51 3.26; O -1.92 -0.05 0.75; C 1.78 0.04 -0.59; O 2.88 0.02 -0.89; C -0.35 -1.49 -1.06; O -0.59 -2.39 -1.72; C -2.07 1.63 -1.45; H -2.51 0.70 -1.84; H -2.51 1.85 -0.47; H -2.30 2.45 -2.14; N -0.60 1.49 -1.33; C -0.06 1.38 -2.70; H -0.33 2.27 -3.29; H 1.04 1.30 -2.68; H -0.47 0.49 -3.19; Si 0.12 3.06 -0.52; H 0.01 4.12 0.53; H -0.46 3.88 -1.65; H 1.56 2.91 -0.88"}, {"repeated": "So it was repeated in ωB97X-V, which gave any structure and vibrations here.", "no_barrier": "On the potential the free products can fall together into an intermediate with both the old and the new bonds with no barrier. ωB97X-V single points at 23 places on that approach, from +5 to -158 kJ/mol over those molecules in their lowest spins (with the zero of the first run), show none over 4 kJ/mol, though one between two of them wouldn't show, and that functional and basis tend to bind more than ωB97M-V does."}], "lowest_complexes_found": [{"what": "the products' complex", "enthalpy_over_the_free_reactants_at_298_K_kJ_mol": {"ωB97M-V": -36.3, "PW6B95-D3(BJ)": -40.1, "PBE0-D3(BJ)": -36.8, "r²SCAN-D4": -25.4, "range": "14.7 kJ/mol, 42% of their mean size", "signs": "agree"}, "entropy_at_298_K_J_mol_K": -222.6, "parting": ["Ru–O 3.33 Å, order 0.00", "Si–N 1.89 Å, order 0.75"], "forming": ["Ru–N 2.11 Å, order 0.50", "Si–O 1.83 Å, order 0.70; summed over that group's 2 donor atoms, 1.35"], "other_bonds_between_the_two": ["Ru–Si 2.75 Å, order 0.26", "Ru–H 1.71 Å, order 0.55"], "charge_on_the_first_reactants_atoms_e": 0.15}, {"what": "an intermediate with both the old and the new bonds", "enthalpy_over_the_free_reactants_at_298_K_kJ_mol": {"ωB97M-V": -13.4, "PW6B95-D3(BJ)": -12.9, "PBE0-D3(BJ)": -9.2, "r²SCAN-D4": -8.2, "range": "5.2 kJ/mol, 48% of their mean size", "signs": "agree"}, "entropy_at_298_K_J_mol_K": -223.7, "parting": ["Ru–O 2.12 Å, order 0.30", "Si–N 1.93 Å, order 0.64"], "forming": ["Ru–N 2.12 Å, order 0.57", "Si–O 1.90 Å, order 0.57; summed over that group's 2 donor atoms, 0.73"], "charge_on_the_first_reactants_atoms_e": 0.19}]}], "rates": {"caution": "Some of these results are doubtful; see the notes after them.", "°C": [100, 200, 300, 400], "log10_rate_constant_cm3_per_molecule_and_s": {"ωB97M-V": [-28.9, -24.6, -21.7, -19.8], "PW6B95-D3(BJ)": [-26.5, -22.6, -20.3, -19.3], "PBE0-D3(BJ)": [-26.3, -22.5, -20.3, -19.5], "r²SCAN-D4": [-26.7, -22.9, -20.8, -20.0], "range": [2.6, 2.1, 1.4, 0.7]}, "ωB97M-V_log10_chance_per_collision": [-19.4, -15.1, -12.2, -10.3], "ωB97M-V_limited_at_300_°C_by": "the products' parting, so this is only a ceiling, and the need to line up can make the real rate far lower", "ωB97M-V_tunnelling_factor_at_the_highest_saddle": [1.0, 1.0, 1.0, 1.0], "notes_on_the_results": {"caution": ["The path here may go through as narrow a pass, whose entropy its ceiling leaves out, so the real rate may be as low as that."]}}, "doubts": ["Some of these results are doubtful; see the notes after them."], "notes_on_the_results": {"doubts": ["Only one of the two searches found the lowest saddle, and it found no other near it. So this pair's saddles are easily missed, and a far lower one may exist.", "The path here may go through as narrow a pass, whose entropy its ceiling leaves out, so the real rate may be as low as that."]}, "run_times": ["search over shapes, conformers and spins, with the learned potential OrbMol-v2, 2 runs (28 to 33 atoms): 179 to 311 s each on 16 vCPUs (AMD EPYC).", "ωB97X-D3(BJ) relaxations and vibrations, and single points in four functionals, in PySCF (33 atoms): 7,561 s on 32 vCPUs (AMD EPYC).", "search over shapes, conformers and spins, with the learned potential OrbMol-v2, 2 runs (13 to 18 atoms): 20 to 99 s each on 4 vCPUs (AMD EPYC).", "ωB97X-D3(BJ) relaxations and vibrations, and single points in four functionals, in PySCF (13 atoms): 245 s on 4 vCPUs (AMD EPYC).", "ωB97X-D3(BJ) relaxations and vibrations, and single points in four functionals, in PySCF (28 atoms): 11,273 s on 16 vCPUs (Intel Xeon).", "ωB97X-D3(BJ) relaxations and vibrations, and single points in four functionals, in PySCF (18 atoms): 952 s on 8 vCPUs (AMD EPYC).", "search for a reaction's path, with the learned potential OrbMol-v2, 2 runs (46 atoms): 3,974 to 4,744 s each on 16 vCPUs (AMD EPYC).", "a saddle search in PySCF, with no result as it passed its time limit, 2 runs: 60,004 s each on 32 vCPUs (Intel Xeon).", "ωB97X-D3(BJ) saddle search and vibrations, and single points in four functionals, in PySCF, 2 runs (46 atoms): 51,896 to 57,660 s each on 60 vCPUs (AMD EPYC).", "ωB97X-V saddle search and vibrations, and single points in four functionals, in PySCF (46 atoms): 37,393 s on 32 vCPUs (AMD EPYC).", "ωB97X-D3(BJ) relaxation of a complex, its vibrations, and single points in four functionals, in PySCF, 4 runs (46 atoms): 15,966 to 37,286 s each on 32 vCPUs (AMD EPYC).", "search for a reaction's path, with the learned potential OrbMol-v2 (46 atoms): 5,439 s on 32 vCPUs (AMD EPYC).", "ωB97X-D3(BJ) saddle search and vibrations, and single points in four functionals, in PySCF (46 atoms): 23,839 s on 32 vCPUs (AMD EPYC).", "ωB97X-D3(BJ) single points along a path, and a saddle search from its top, in PySCF (46 atoms): 34,699 s on 32 vCPUs (AMD EPYC).", "ωB97X-V single points along a path, in PySCF (46 atoms): 9,957 s on 32 vCPUs (AMD EPYC)."]}